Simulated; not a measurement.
{"property": "nucleation of a metal on a surface: a small cluster, flat against heaped", "metal": "Ir", "atoms": 2, "substrate": "bare TaC(100)", "series": ["Ir clusters on bare TaC(100), by the number of atoms", "Clusters of 2 atoms on bare TaC(100), by the metal", "Clusters of 2 Ir atoms, by the substrate"], "slab": "The slab was cut from the bulk crystal, with 4 atomic layers. The lowest 2 are held at the bulk's places. Its cell has 104 atoms. ", "method": "Plane-wave PAW DFT, with a dipole correction, a 3×3 k-mesh and 0.15 eV of Gaussian smearing, from which the energies are extrapolated to none. r²SCAN+rVV10 (cutoff 570 eV) chose the structures. RPBE (420 eV) and PBEsol (420 eV) relaxed those again wherever they give a value, with no wider search. All are on r²SCAN+rVV10's lattice. In the DFT code each final energy had a search for lower electronic states with collinear spins, which doesn't try every magnetic order. There is no spin–orbit, zero-point or thermal term, and no vibrations were calculated. The free atom is in each method's lowest state, which needn't be the real atom's.", "search": "The learned potentials PET-MAD-S v1.6.0 and PET-OMat-S v1.0.0 (with D3) and a third one relaxed 350 random, grown and altered starts, and any that split or came within 4.3 Å of its periodic image was dropped. r²SCAN+rVV10 at 450 eV on a 2×2 k-mesh shifted off Γ began to relax 10 of their low structures, and went on with 3, of which 2 had the full settings. A potential also chose some of the relaxations' steps, but every structure here ends on DFT's own forces (at most 0.06 eV/Å, or 0.08 in the other relaxed methods).", "definitions": "A cluster is heaped if an atom sits on top of others, or stands over 1.2 Å above one and clearly further from the slab, so an upright one counts. Any other is called flat, and can be tilted, puckered or even three-dimensional. Either may be a saddle. One under which a bond of the slab has parted counts apart, as reacted. Reactions, alloying and defects weren't searched for. But for their difference, the energies are of the lower of flat and heaped, and a positive binding is a gain.", "known_errors": "This method missed our own marks against measurements. In r²SCAN+rVV10, dimers' binding on metals had a median error of 47% (0.09 eV; always guessing the measured median gives 34%), too strong in 6 of 14, with the right sign in 10 of 11 changes over 0.1 eV. Lone atoms' binding, nearly all on metals, had a median error of 26% (0.53 eV; always guessing the measured median gives 15%), too strong in 21 of 26, with the right sign in 48 of 62 changes over 0.1 eV. Whether the flat cluster of six is the lower gave the observed wetting in 50 of 59 pairs, and wrongly said 'wets' in 9 and 'does not wet' in 0, while guessing that metals alone are wetted gets 50. No nitride, silica or passivated face was among these. A search of twice the effort from another seed, on 25 random pairs of this sort, ended over 0.1 eV lower for 8 of 129 structures and as much higher for 1 (by at most 1.2 eV, or 11% of that one's binding against free atoms). It found 6 forms that the first hadn't, and missed 3. With a denser mesh (and a metal one layer thicker) or a wider sheet, the binding per atom of 12 clusters of four against free atoms moved by at most 0.09 eV (2%). Heaped less flat moved by at most 0.11 eV (10% of its mean size), but for one case whose new search missed the lowest heap, by 2.0 eV.", "energies_eV": {"heaped less flat, for the whole cluster (positive if flat is lower)": {"r²SCAN+rVV10": 2.73, "RPBE": 2.18, "PBEsol": 3.13}, "binding per atom, against lone adatoms": {"r²SCAN+rVV10": 0.55, "RPBE": 0.42, "PBEsol": 0.56}, "binding of the last atom, against a lone adatom": {"r²SCAN+rVV10": 1.09, "RPBE": 0.84, "PBEsol": 1.11}, "energy per atom over the bulk metal": {"r²SCAN+rVV10": 1.35, "RPBE": 1.11, "PBEsol": 1.36}, "binding per atom, against free atoms": {"r²SCAN+rVV10": 6.22, "RPBE": 5.42, "PBEsol": 7.02}}, "agreement_on_the_sign": {"heaped less flat, for the whole cluster (positive if flat is lower)": "all 3 methods agree", "binding per atom, against lone adatoms": "all 3 methods agree"}, "structures_in_r²SCAN+rVV10": {"surface_cell_ang": [[11.35, 0.0], [0.0, 11.35]], "flat": {"shape": "a line", "raised_atoms": 0, "distances_between_neighbours_ang": [2.59], "each_atom's_nearest_in_the_slab_ang": ["C 1.89", "C 1.89"], "heights_over_the_clean_slab's_highest_atom_but_H_ang": [1.7, 1.7], "largest_move_of_a_slab_atom_but_H_ang": 0.18, "bader_charge_e": -1.11, "atoms'_Hirshfeld_moments_muB": [0.0, 0.0], "moment_of_the_cell_muB": 0.0, "work_function_eV": 3.95, "binding_within_the_cluster_lifted_off_and_frozen_eV": 3.21, "binding_of_that_frozen_cluster_to_the_slab_eV": 9.24, "distance_to_its_periodic_image_ang": 9.3, "atoms_from_its_middle_ang": ["Ir 0.72 1.07 0.00", "Ir -0.72 -1.07 0.00"], "nearest_slab_atoms_ang": ["C 0.90 1.35 -1.86", "C -0.90 -1.35 -1.86", "Ta -1.39 0.93 -1.72", "Ta 1.39 -0.93 -1.72", "Ta 3.11 1.78 -1.82", "Ta -3.11 -1.78 -1.82", "Ta 0.45 3.56 -1.83", "Ta -0.45 -3.56 -1.83"]}, "heaped": {"shape": "a line", "raised_atoms": 1, "distances_between_neighbours_ang": [2.29], "each_atom's_nearest_in_the_slab_ang": ["C 4.24", "C 1.94"], "heights_over_the_clean_slab's_highest_atom_but_H_ang": [4.01, 1.72], "largest_move_of_a_slab_atom_but_H_ang": 0.22, "bader_charge_e": -0.79, "atoms'_Hirshfeld_moments_muB": [1.4, 0.0], "moment_of_the_cell_muB": 1.0, "work_function_eV": 4.32, "binding_within_the_cluster_lifted_off_and_frozen_eV": 3.96, "binding_of_that_frozen_cluster_to_the_slab_eV": 5.76, "distance_to_its_periodic_image_ang": 11.4, "atoms_from_its_middle_ang": ["Ir 0.00 0.00 1.15", "Ir 0.00 0.00 -1.15"], "nearest_slab_atoms_ang": ["C 0.00 0.00 -3.09", "Ta 2.20 0.44 -2.96", "Ta 0.44 -2.21 -2.96", "Ta -0.44 2.21 -2.96", "Ta -2.21 -0.44 -2.96"]}}, "lone_adatom": {"binding_against_the_free_atom_eV": {"r²SCAN+rVV10": 5.68, "RPBE": 4.99, "PBEsol": 6.46}, "in_r²SCAN+rVV10": {"each_atom's_nearest_in_the_slab_ang": ["C 1.89"], "heights_over_the_clean_slab's_highest_atom_but_H_ang": [1.68], "largest_move_of_a_slab_atom_but_H_ang": 0.18, "bader_charge_e": -0.63, "atoms'_Hirshfeld_moments_muB": [0.0], "moment_of_the_cell_muB": 0.0, "work_function_eV": 3.63}}, "free_atom's_unpaired_electrons": {"r²SCAN+rVV10": 3.0, "RPBE": 3.0, "PBEsol": 3.0}, "bulk_metal_cohesive_energy_eV": {"r²SCAN+rVV10": 7.58, "RPBE": 6.53, "PBEsol": 8.38}, "clean_slab_in_r²SCAN+rVV10": {"work_function_eV": 3.57}, "run_times": ["relaxations with a learned potential, and not DFT, 5 runs (105 to 106 atoms): 1 to 11 s each on one shared H100.", "search for a cluster's structures on the learned potential PET-MAD-S v1.6.0, 2 runs (105 to 106 atoms): 147 to 770 s each on 8 vCPUs (AMD EPYC, Intel Xeon).", "search for a cluster's structures on the learned potential PET-OMat-S v1.0.0, 2 runs (105 to 106 atoms): 108 to 500 s each on 8 vCPUs (AMD EPYC, Intel Xeon).", "r²SCAN+rVV10 points of a first look at a cluster, in the DFT code, 7 runs (105 to 106 atoms): 258 to 1,356 s each on 16 vCPUs (AMD EPYC, Intel Xeon).", "r²SCAN+rVV10 points of a first look at a cluster (first steps chosen on PET-OMat-S v1.0.0, corrected to them), in the DFT code, 6 runs (105 to 106 atoms): 238 to 545 s each on 16 vCPUs (AMD EPYC, Intel Xeon).", "r²SCAN+rVV10 points that relax a cluster (first steps chosen on PET-OMat-S v1.0.0, corrected to them), in the DFT code (106 atoms): 600 s on 8 vCPUs (Intel Xeon).", "r²SCAN+rVV10 points that relax a cluster, with the search for lower states (first steps chosen on PET-OMat-S v1.0.0, corrected to them), in the DFT code, 2 runs (105 to 106 atoms): 757 to 1,116 s each on 32 vCPUs (AMD EPYC, Intel Xeon).", "r²SCAN+rVV10 points that relax a cluster, with the search for lower states, in the DFT code, 2 runs (105 to 106 atoms): 1,006 to 1,140 s each on 32 vCPUs (AMD EPYC, Intel Xeon).", "RPBE points that relax a cluster, with the search for lower states (first steps chosen on PET-OMat-S v1.0.0, corrected to them), in the DFT code, 2 runs (105 to 106 atoms): 289 to 356 s each on 32 vCPUs (AMD EPYC).", "PBEsol points that relax a cluster, with the search for lower states (first steps chosen on PET-OMat-S v1.0.0, corrected to them), in the DFT code, 2 runs (105 to 106 atoms): 267 to 379 s each on 32 vCPUs (AMD EPYC, Intel Xeon).", "r²SCAN+rVV10 single points of a cluster lifted off its slab, with the search for lower states, in the DFT code, 2 runs (2 atoms): 100 to 197 s each on 8 vCPUs (AMD EPYC).", "RPBE points that relax a cluster, with the search for lower states, in the DFT code (106 atoms): 434 s on 32 vCPUs (AMD EPYC).", "PBEsol points that relax a cluster, with the search for lower states, in the DFT code (106 atoms): 421 s on 32 vCPUs (AMD EPYC).", "r²SCAN+rVV10 relaxation of a clean slab (104 atoms): 1,177 s on 16 vCPUs (AMD EPYC).", "test of whether clusters break a slab's bonds, on the learned potential PET-MAD-S v1.6.0 (108 atoms): 164 s on 4 vCPUs (AMD EPYC).", "test of whether clusters break a slab's bonds, on the learned potential PET-OMat-S v1.0.0 (108 atoms): 153 s on 4 vCPUs (AMD EPYC).", "drawing of a cluster's random starts, 14 runs (105 to 110 atoms): 1 to 5 s each on 4 vCPUs (AMD EPYC, Intel Xeon).", "r²SCAN+rVV10 points of a first look at a cluster (first steps chosen on PET-MAD-S v1.6.0, corrected to them), in the DFT code (105 atoms): 374 s on 16 vCPUs (Intel Xeon).", "RPBE relaxation of a clean slab, 2 runs (104 atoms): 43 to 928 s each on 16 vCPUs (AMD EPYC, Intel Xeon).", "PBEsol relaxation of a clean slab, 2 runs (104 atoms): 40 to 689 s each on 16 vCPUs (AMD EPYC, Intel Xeon).", "r²SCAN+rVV10 single point of a clean slab, with the search for lower states, in the DFT code (104 atoms): 1,805 s on 16 vCPUs (Intel Xeon).", "r²SCAN+rVV10 states of a free atom in the DFT code (1 atoms): 242 s on 8 vCPUs (AMD EPYC).", "r²SCAN+rVV10 relaxation of a bulk metal in the DFT code (1 atoms): 12 s on 8 vCPUs (AMD EPYC).", "RPBE single point of a clean slab, with the search for lower states, in the DFT code (104 atoms): 477 s on 16 vCPUs (AMD EPYC).", "RPBE states of a free atom in the DFT code (1 atoms): 49 s on 8 vCPUs (AMD EPYC).", "RPBE relaxation of a bulk metal in the DFT code (1 atoms): 9 s on 8 vCPUs (AMD EPYC).", "PBEsol single point of a clean slab, with the search for lower states, in the DFT code (104 atoms): 476 s on 16 vCPUs (AMD EPYC).", "PBEsol states of a free atom in the DFT code (1 atoms): 30 s on 8 vCPUs (AMD EPYC).", "PBEsol relaxation of a bulk metal in the DFT code (1 atoms): 8 s on 8 vCPUs (AMD EPYC)."]}